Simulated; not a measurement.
{"formula": "Ti6Sn2O", "space_group": "P-3m1", "property": "phonon-limited electrical resistivity", "method": {"name": "An attempt at harmonic phonons and their coupling to the electrons by linear response in r²SCAN, without spin–orbit coupling, and then at the Boltzmann equation, whose result our own script scales to the converged plasma energy", "program": "dft", "known_error": "In our tests it gave 0.35 to 1.6 times the measured resistivities of 37 compounds, and typically 0.85 times."}, "notes": ["Spin fluctuations are left out, and if they are strong here they would add to the resistivity."], "caution": "Some of these results are doubtful; see the notes after them.", "values": {"resistivity_300K_microohm_cm": null}, "structure": {"cell": {"a": 5.91, "c": 4.783}, "sites": [["Ti", "6i", 0.1644, 0.8356, 0.2615], ["Sn", "2d", "1/3", "2/3", 0.7562], ["O", "1a", 0, 0, 0]], "relaxed_in": "r²SCAN", "starting_structure": "a guess, made by putting other elements into another crystal's structure, and relaxing or resizing it with learned potentials"}, "ground_state": {"method": "r²SCAN", "program": "dft", "energy_above_hull_meV_per_atom": 0, "magnetic_order": "antiferromagnetic", "kind_of_order_is_decided_in_this_method": false}, "notes_on_the_results": {"notes": ["No value is given. The ground state has moments, which a run in PBEsol didn't keep, and this calculation is of the crystal without them.", "Its Fermi surface has features that are too fine for the mesh. There were 2 runs, in which the phonons' mesh, the k-points and the Fermi surface's mesh stood for supercells of the following widths. At 11, 34 and 90 Å, the Fermi surface wasn't well resolved, and λ was 0.82. At 11, 34 and 136 Å, the same happened. No larger mesh was tried, by our limits on a calculation's memory and time. The run's numbers follow all the same. They may be far off.", "The DFT code relaxed the crystal again in r²SCAN, where its volume is 0.3% smaller. Linear response gave its harmonic phonons and their coupling to the electrons, on a mesh that stands for a supercell 11 Å wide. The electrons' smearing of 0.4 eV, with which the phonons were calculated, can hide a weak charge-density wave. For the sums over the Fermi surface, the phonons and their coupling were interpolated onto a much denser mesh.", "By the Boltzmann equation, phonons give a perfect crystal 146 μΩ cm at 300 K, as the inverse of its mean conductivity. It is 222 in the plane of a and b, and 86.8 along c.", "Carriers, in r²SCAN: a plasma energy of 2.33 eV, 0.88 states per eV per atom at the Fermi level, and a root mean square speed of 0.19 × 10⁶ m/s. The plasma energy is a root mean square over directions. It is 1.94 in the plane of a and b, and 2.96 along c.", "Scattering: λ = 0.82, and λ_tr = 0.82 with each collision counted by how much it turns the current. Half of λ_tr comes from phonons under 20.2 meV. The lifetime, by Drude's formula, is 6.17 fs.", "In μΩ cm, the resistivity is 1207 λ_tr over the square of the plasma energy in eV, times 0.93 for how fully 300 K excites the phonons, and times 0.86 for the rest: the current favours the states that scatter least, and the bands change within kT of the Fermi level. With only the temperature and the phonons' excitation changed, as in Ziman's formula, it rises by 0.377% per K at 300 K, and falls to 19.8 μΩ cm at 77 K, where that formula errs high. Half of the resistivity at 77 K comes from phonons under 15.0 meV.", "The mean free path, weighted by the current, is 1.41 nm. That is so short that a real crystal's resistivity would begin to saturate, below this value. A square wire 8 nm wide along c, the best of three directions at right angles, would have 96.6 μΩ cm, if its walls scatter every electron diffusely. Wires in other directions may differ: in our two tests on cubic metals, they gave up to 7% more in NiAl, and about twice as much in ReO₃.", "By Drude's formula, the resistivity is scaled from the plasma energy on the Fermi surface's mesh to the converged one. The mean free path isn't scaled, and its change with the mesh isn't given. With an eighth of the points on the mesh for the Fermi surface, the resistivity comes out within 1%, and the wire's differs by under 1%. The density of states on the mesh for the Fermi surface is 11% above the converged one, so λ is probably about as much too high. The figure that is given for the states at the Fermi level is the converged one, and not the mesh's. These numbers are from the run at 11, 34 and 136 Å. The phonons were calculated directly at none of the wavevectors that would double the primitive cell, so an instability there could be missed.", "The remaining notes are on the crystal's structure and ground state.", "The magnetic order is undecided, since the lowest states are too close to rank with confidence. Only some starts reach its moments, and DFT often gives such a metal moments that the real one lacks, so this one's may not be real."]}, "run_times": {"this_property": ["r²SCAN single point, 2 runs (9 atoms): 6 s (80 k-points) and 20 s (825 k-points) on 4 vCPUs (Intel Xeon).", "r²SCAN relaxation (9 atoms, 384 k-points, 5 steps): 12 s on 16 vCPUs (Intel Xeon).", "r²SCAN DFPT electron–phonon coupling with its ground state, Boltzmann resistivity and Eliashberg equations, 2 runs (9 atoms, 243 k-points, 9-point q-mesh): 2.0 h (4,608-point fine k- and q-mesh) and 2.1 h (15,552-point fine k- and q-mesh) on 60 vCPUs (Intel Xeon).", "Together these used 244 vCPU-hours."]}}